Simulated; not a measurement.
{"material": "F-43m InSb(100) on Pnnm CaBr₂(010)", "family": "junctions of semiconductors and insulators", "design": {"substrate": "CaBr2", "film": "InSb", "fit": 1}, "method": "One abrupt interface between two stoichiometric slabs in vacuum, at 0 K, with the film strained to the substrate. Indices are on the axes of each space group's standard setting. Each crystal was relaxed beforehand in r²SCAN+rVV10 in VASP. The learned potential PET-MAD ranked its faces and endings, and with D3 chose the arrangement, and but for magnetic metals and some other magnets set the film's thinning and inner displacements and each slab's far face, which DFT holds as they are. r²SCAN+rVV10 in our DFT code (PAW, 480 eV, dipole correction) relaxed up to 6 Å on each side of the interface, and the same atoms of each slab alone, for up to three pairs of endings. The values are those of the pair with the highest work of separation less the cost of its two cuts, which is the potential's less what the bare slabs gain in DFT. Band edges are those of the unstrained bulk crystals in HSE06, plus any spin–orbit shift from r²SCAN in VASP, lined up by the atoms' potentials in each slab's middle, and followed to the interface along any field there.", "check_against_measurements": {"summary": "The valence offsets were compared with published measurements on 103 pairs, whatever face was measured, and the conduction offsets on 40, many of them derived from measured gaps. They were 0.91 and 0.93 eV off (root mean square). Half of the valence offsets were within 0.38 eV, but 19 missed by over 1 eV, and the worst by 3.9 eV. Sorted afterwards, those with a face that is said to be made neutral by a partly filled plane, or with a warning of a field, did no better than predicting no change, and those with a gap of over 6 eV were about 1.2 eV off. The work and the dipole are unchecked. About a fifth of the library was added after this comparison: most of its magnets, ordered alloys and semimetals, every crystal of over 24 atoms, and those with Pr, Nd or a noble gas.", "properties": {"valence offset": {"bar": "missed, with a mean error in a change of 0.92 eV, against a bar of 0.35 and 1.76 for predicting no change", "least_change_taken_as_resolved": "0.95 eV"}, "conduction offset": {"bar": "missed, with a mean error in a change of 0.70 eV, against a bar of 0.35 and 1.42 for predicting no change", "least_change_taken_as_resolved": "0.95 eV"}}}, "known_limit": "Our DFT code often warns that a k-mesh, which is shifted off Γ, lacks the crystal's symmetry. For 107 bulk crystals with that warning, the HSE06 gaps were within 0.1 eV of VASP's. Its effect on the slabs is untested.", "warnings": ["Nothing tests how far the two crystals would react in time, or whether this interface could be grown. Other faces, endings or oxygen contents can give very different values."], "caution": "Some of these results are doubtful; see the notes after them.", "substrate": {"formula": "CaBr2", "space_group": "Pnnm", "lattice_lengths_A": [6.596, 6.896, 4.333], "face": "(010)", "cells_in_the_ending": 1, "outer_planes_before_relaxing": "Br, Ca at 1.2 Å, Br at 2.4 Å", "on_the_relaxed_bare_face": "each element's outermost atom lies at a depth of 0.0 Å for Br and 1.3 Å for Ca", "hse06_gap_eV": 5.89, "r2scan_rvv10_gap_without_spin_orbit_coupling_eV": 5.06, "spin_orbit_coupling_included": true, "bare_ionisation_energy_eV": 8.01, "bare_electron_affinity_eV": 2.13}, "film": {"formula": "InSb", "space_group": "F-43m", "lattice_lengths_A": [6.528, 6.528, 6.528], "face": "(100)", "cells_in_the_ending": 2, "outer_planes_before_relaxing": "In, Sb₂ at 1.6 Å", "on_the_relaxed_bare_face": "each element's outermost atom lies at a depth of 0.0 Å for In and 0.1 Å for Sb", "note": "The lattice lengths are the unstrained crystal's, and the bare levels the strained film's.", "hse06_gap_eV": 0.09, "r2scan_rvv10_gap_without_spin_orbit_coupling_eV": 0.09, "spin_orbit_coupling_included": true, "bare_ionisation_energy_eV": 4.38, "bare_electron_affinity_eV": 4.29}, "fit": "4 cells of InSb(100) on 3 of CaBr₂(010), with [010] along [100], in 85.7 Å² and 110 atoms; the film is strained by +1.0% and −0.4% in the plane and −0.3% along its normal", "values": {"valence_offset_eV": 3.08, "conduction_offset_eV": -2.72, "work_of_separation_J_per_m2": 0.21, "shortest_distance_across_A": 2.85, "interface_dipole_eV": -0.56, "alignment": "straddling (type I), with the lower conduction edge in InSb and the higher valence edge in InSb"}, "standard_errors": {}, "definitions": {"valence_offset_eV": "The film's valence edge less the substrate's.", "conduction_offset_eV": "The film's conduction edge less the substrate's.", "work_of_separation_J_per_m2": "The energy to part the interface into two relaxed slabs, with the film still strained.", "shortest_distance_across_A": "The shortest distance between an atom of the substrate and one of the film.", "interface_dipole_eV": "How far joining raises the film's levels against the substrate's, from where a common vacuum level puts them."}, "search": ["the learned potential PET-MAD, with D3's dispersion, relaxed 32 placings of 2 pairs of endings, and has a work of separation of 0.22 J/m² for this one", "CaBr₂ ends, before relaxing and in one cell of its face, in Br, Ca at 1.2 Å, Br at 2.4 Å", "InSb(100) is made neutral by a partly filled outer plane, and ends, before relaxing and in 2 cells of its face, in In, Sb₂ at 1.6 Å"], "other_endings": ["in the same DFT with InSb ending in Sb, In₂ at 1.6 Å, which ranks 0.03 J/m² behind: valence offset +3.09 eV, conduction offset −2.71 eV, dipole +0.20 eV and work of separation 0.46 J/m², with a bare ionisation energy of 5.13 eV for InSb and In–Br nearest across (its joined cell's furthest atom, of Br, moved 1.35 Å; less sure, for a rearranged joined cell)"], "bonding": "shortest distance across 2.85 Å (In–Br, the film's atom first); contacts within 1.17 times their covalent radii and 0.7 Å of both atoms' shortest: In–Br 2.3 per nm² at 2.85–2.89 Å, Sb–Ca 2.3 per nm² at 3.62–3.63 Å", "structure": {"cell_A": [[0.0, 6.596, 0.0], [-12.999, 0.0, 0.0], [0.0, 0.0, 56.0]], "symbols": "Br Ca Br Br Ca Br Br Ca Br Br Ca Br Br Ca Br Br Ca Br Br Ca Br Br Ca Br Br Ca Br Br Ca Br Br Ca Br Br Ca Br Br Ca Br Br Ca Br Br Ca Br Br Ca Br Br Ca Br Br Ca Br In Sb Sb In In Sb Sb In In Sb Sb In In Sb Sb In In Sb Sb In In Sb Sb In In Sb Sb In In Sb Sb In In Sb Sb In In Sb Sb In In Sb Sb In In Sb Sb In In Sb Sb In In Sb Sb In", "substrate_atoms": 54, "positions_from_the_learned_potential_A": [[-8.66, 4.56, 7.17], [-6.49, 3.35, 8.48], [-8.66, 1.6, 9.44], [-6.5, 4.98, 10.81], [-8.66, 6.59, 11.83], [-6.5, 1.49, 13.03], [-8.67, 4.78, 14.08], [-6.5, 3.3, 15.28], [-8.67, 1.81, 16.48], [-6.5, 5.11, 17.52], [-8.67, 0.0, 18.72], [-6.5, 1.49, 19.92], [-8.67, 4.78, 20.97], [-6.5, 3.31, 22.21], [-8.65, 1.66, 23.21], [-6.5, 5.04, 24.65], [-8.79, 0.12, 25.64], [-6.52, 1.64, 26.49], [-4.33, 4.56, 7.17], [-2.16, 3.35, 8.48], [-4.33, 1.6, 9.44], [-2.16, 4.98, 10.81], [-4.33, 6.59, 11.83], [-2.17, 1.49, 13.03], [-4.33, 4.78, 14.08], [-2.17, 3.3, 15.28], [-4.33, 1.81, 16.48], [-2.17, 5.11, 17.52], [-4.33, 0.0, 18.72], [-2.17, 1.49, 19.92], [-4.33, 4.78, 20.97], [-2.2, 3.27, 22.14], [-4.37, 1.67, 23.26], [-2.23, 5.09, 24.46], [-4.27, 0.09, 25.73], [-1.97, 1.91, 26.02], [-12.99, 4.56, 7.17], [-10.83, 3.35, 8.48], [-13.0, 1.6, 9.44], [-10.83, 4.98, 10.81], [-13.0, 6.59, 11.83], [-10.83, 1.49, 13.03], [0.0, 4.78, 14.08], [-10.83, 3.3, 15.28], [0.0, 1.81, 16.48], [-10.83, 5.11, 17.52], [0.0, 0.0, 18.72], [-10.83, 1.49, 19.92], [0.0, 4.78, 20.97], [-10.8, 3.28, 22.12], [-12.99, 1.59, 22.89], [-10.76, 4.94, 24.53], [-12.94, 0.05, 25.2], [-11.03, 1.75, 26.25], [-11.13, 2.17, 48.78], [-2.73, 0.26, 48.83], [-0.02, 4.09, 48.83], [-4.62, 5.47, 47.14], [-1.38, 2.18, 47.14], [-3.01, 3.82, 45.48], [-12.74, 0.54, 45.48], [-11.13, 2.18, 43.87], [-1.38, 5.48, 43.87], [-3.0, 0.53, 42.25], [-12.75, 3.83, 42.25], [-4.63, 5.48, 40.62], [-1.38, 2.18, 40.62], [-3.0, 3.83, 38.99], [-12.75, 0.53, 38.99], [-4.63, 2.18, 37.37], [-1.38, 5.48, 37.37], [-3.0, 0.53, 35.74], [-12.75, 3.83, 35.74], [-4.63, 5.48, 34.11], [-1.38, 2.18, 34.11], [-2.98, 3.82, 32.52], [-12.76, 0.55, 32.47], [-4.63, 2.22, 30.86], [-1.37, 5.45, 30.84], [-3.34, 0.23, 29.23], [-12.54, 4.12, 29.08], [-1.46, 2.18, 28.77], [-4.63, 2.17, 48.78], [-9.23, 0.26, 48.83], [-6.52, 4.09, 48.83], [-11.12, 5.47, 47.14], [-7.88, 2.18, 47.14], [-9.51, 3.82, 45.48], [-6.24, 0.54, 45.48], [-4.63, 2.18, 43.87], [-7.88, 5.48, 43.87], [-9.5, 0.53, 42.25], [-6.25, 3.83, 42.25], [-11.13, 5.48, 40.62], [-7.88, 2.18, 40.62], [-9.5, 3.83, 38.99], [-6.25, 0.53, 38.99], [-11.13, 2.18, 37.37], [-7.88, 5.48, 37.37], [-9.5, 0.53, 35.74], [-6.25, 3.83, 35.74], [-11.13, 5.48, 34.11], [-7.88, 2.18, 34.11], [-9.53, 3.78, 32.49], [-6.23, 0.59, 32.56], [-11.15, 2.18, 30.74], [-7.84, 5.49, 31.0], [-9.6, 0.24, 29.2], [-5.94, 4.26, 29.29], [-7.71, 2.22, 29.03]], "relaxed_positions_A": [[-8.66, 4.56, 7.17], [-6.49, 3.35, 8.48], [-8.66, 1.6, 9.44], [-6.5, 4.98, 10.81], [-8.66, 6.59, 11.83], [-6.5, 1.49, 13.03], [-8.67, 4.78, 14.08], [-6.5, 3.3, 15.28], [-8.67, 1.81, 16.48], [-6.5, 5.11, 17.52], [-8.67, 0.0, 18.72], [-6.5, 1.49, 19.92], [-8.67, 4.78, 20.97], [-6.5, 3.32, 22.23], [-8.65, 1.66, 23.21], [-6.51, 5.03, 24.64], [-8.78, 0.12, 25.65], [-6.51, 1.63, 26.47], [-4.33, 4.56, 7.17], [-2.16, 3.35, 8.48], [-4.33, 1.6, 9.44], [-2.16, 4.98, 10.81], [-4.33, 6.59, 11.83], [-2.17, 1.49, 13.03], [-4.33, 4.78, 14.08], [-2.17, 3.3, 15.28], [-4.33, 1.81, 16.48], [-2.17, 5.11, 17.52], [-4.33, 0.0, 18.72], [-2.17, 1.49, 19.92], [-4.33, 4.78, 20.97], [-2.2, 3.27, 22.16], [-4.37, 1.67, 23.25], [-2.23, 5.09, 24.46], [-4.28, 0.07, 25.74], [-1.98, 1.89, 26.02], [-12.99, 4.56, 7.17], [-10.83, 3.35, 8.48], [-13.0, 1.6, 9.44], [-10.83, 4.98, 10.81], [-13.0, 6.59, 11.83], [-10.83, 1.49, 13.03], [0.0, 4.78, 14.08], [-10.83, 3.3, 15.28], [0.0, 1.81, 16.48], [-10.83, 5.11, 17.52], [0.0, 0.0, 18.72], [-10.83, 1.49, 19.92], [0.0, 4.78, 20.97], [-10.8, 3.28, 22.14], [-12.98, 1.6, 22.92], [-10.76, 4.95, 24.51], [-12.94, 0.03, 25.24], [-11.04, 1.75, 26.27], [-11.13, 2.18, 48.81], [-2.73, 0.27, 48.87], [-0.01, 4.1, 48.86], [-4.62, 5.49, 47.17], [-1.38, 2.19, 47.17], [-3.01, 3.83, 45.52], [-12.73, 0.55, 45.52], [-11.12, 2.19, 43.91], [-1.37, 5.49, 43.91], [-3.0, 0.55, 42.28], [-12.75, 3.84, 42.28], [-4.62, 5.49, 40.66], [-1.37, 2.19, 40.66], [-3.0, 3.84, 39.03], [-12.75, 0.55, 39.03], [-4.62, 2.19, 37.4], [-1.37, 5.49, 37.4], [-3.0, 0.55, 35.77], [-12.75, 3.84, 35.77], [-4.62, 5.49, 34.15], [-1.37, 2.19, 34.15], [-2.99, 3.82, 32.53], [-12.75, 0.57, 32.48], [-4.64, 2.22, 30.89], [-1.36, 5.45, 30.88], [-3.32, 0.23, 29.23], [-12.55, 4.13, 29.06], [-1.46, 2.2, 28.8], [-4.63, 2.18, 48.81], [-9.23, 0.27, 48.87], [-6.51, 4.1, 48.86], [-11.12, 5.49, 47.17], [-7.88, 2.19, 47.17], [-9.51, 3.83, 45.52], [-6.23, 0.55, 45.52], [-4.62, 2.19, 43.91], [-7.87, 5.49, 43.91], [-9.5, 0.55, 42.28], [-6.25, 3.84, 42.28], [-11.12, 5.49, 40.66], [-7.87, 2.19, 40.66], [-9.5, 3.84, 39.03], [-6.25, 0.55, 39.03], [-11.12, 2.19, 37.4], [-7.87, 5.49, 37.4], [-9.5, 0.55, 35.77], [-6.25, 3.84, 35.77], [-11.12, 5.49, 34.15], [-7.87, 2.19, 34.15], [-9.52, 3.79, 32.5], [-6.23, 0.59, 32.58], [-11.15, 2.19, 30.76], [-7.83, 5.5, 31.02], [-9.6, 0.23, 29.19], [-5.95, 4.25, 29.27], [-7.74, 2.22, 29.02]], "largest_force_eV_per_A": 0.046}, "notes_on_the_results": {"warnings": ["InSb's bare levels, and so the dipole, are those of its partly filled plane, and may be far from a real surface's. So may the line-up, where the crystals hardly bond.", "r²SCAN inverts InSb's bands, at least with spin–orbit coupling, so its shifts are those of its p and s levels at Γ, which were told apart once beforehand. Its edges are less sure for that.", "The joined cell has rearranged, moving an atom of In in InSb by 1.4 Å, and another search could end elsewhere.", "Alone, the slab of InSb has rearranged, moving an atom of In by 1.4 Å, much as in the joined cell. Its bare levels are that slab's, and the work is measured against it."]}, "run_times": ["structure search with the learned potential PET-MAD and D3 (110 atoms): 192 s on 16 vCPUs (AMD EPYC).", "r²SCAN+rVV10 potentials and edges of a bulk crystal in our DFT code, 2 runs (2 to 6 atoms): 4 to 5 s each on 16 vCPUs (AMD EPYC).", "HSE06 band edges of a bulk crystal in our DFT code, 2 runs (2 to 6 atoms): 6 to 7 s each on 16 vCPUs (AMD EPYC).", "r²SCAN+rVV10 relaxation of a slab in our DFT code, 5 runs (54 to 110 atoms): 35 to 439 s each on 16 vCPUs (Intel Xeon).", "r²SCAN+rVV10 single point of a slab in our DFT code, 5 runs (54 to 110 atoms): 34 to 330 s each on 16 vCPUs (Intel Xeon)."]}